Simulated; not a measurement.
{"property": "how strain changes a point defect's energies", "host": "crystalline InGaZnO4 with Ga and Zn ordered", "formula": "InGaZnO4", "defect": "Li on a site of Zn paired with a vacancy of In", "symbol": "Li_Zn–v_In", "method": "Plane-wave PAW DFT, in a supercell of 168 sites with one k-point away from Γ, Gaussian smearing of 0.01 eV and no symmetry, at 0 K and without vibrations, dispersion or spin–orbit coupling. Each charge starts from its own lowest site, structure and spin, which a search of many sites, rebonded shapes and random moves had found in r²SCAN and HSE06, without strain and with an older build. HSE06 relaxed the atoms to 0.005 eV/Å without strain, and to 0.01 at each strain of the series. DD-r²SCAN and r²SCAN each moved the atoms again, without strain. Each method has its own lattice and elastic constants, and its cutoff's middle is 510 eV in HSE06, 570 eV in DD-r²SCAN and 570 eV in r²SCAN. DD-r²SCAN is a dielectric-dependent global hybrid on r²SCAN, whose 24.7% of exact exchange is the inverse of r²SCAN's optical permittivity. Each relaxed cell was searched for lower electronic states, with an open shell's net spin held. A strained one starts from the unstrained structure and magnetic order, so another form may come lower under strain. Dipoles come from the stress less the perfect supercell's, averaged over the defect's own symmetry. Charged formation energies have Kumagai and Oba's correction, with r²SCAN's static permittivity and its slope in the strain. Their dipoles take the band edge's own slope, in place of the program's estimated offset.", "known_error": "Against measurements, and as a share of their mean size, HSE06 missed the volumes of 12 dopants in Si, Ge, GaAs and diamond by 20% on average, the pressure shifts of 16 levels in Si, Ge, GaAs and InP by 19%, and the traceless dipoles of 6 defects in Si and diamond by 26%, with every clear sign right. Most of those levels' shifts are largely the band's own. No other host was checked, and so no oxide or nitride.", "definitions": "Strain and stress are positive in tension. The conventional cell's a lies along x and its b in the plane of x and y, and tensors are listed as xx, yy, zz, yz, xz and xy. The elastic dipole is minus the formation energy's slope in the strain, with the atoms' chemical potentials fixed. The relaxation volume is that energy's slope in the pressure, where 1 Å³ is 6.24 meV/GPa. It's the crystal's change of volume at a fixed number of sites. An atom's listed neighbours are only its nearest, and may leave out bonds that are over about a tenth longer. So these volumes and the series leave out the new site that a vacancy's atom may take elsewhere, which its formation volume and enthalpy would include. A charged defect's values depend on where its electrons go, and have the Fermi level tied to the valence band's top unless they name the conduction band. Where a strain splits either edge, dipoles and slopes take its mean, while the series takes the highest valence state and the lowest conduction one. Under biaxial strain the crystal is a film on the named plane with a free face, and under uniaxial stress a bar along the named direction with free sides, both by linear elasticity. The values hold only for the printed form and its copies under the host's symmetry. Any form on an unlike site or along an unlike bond wasn't strained, though it can lie close in energy and have slopes of the other sign.", "notes": ["At the charge -3: In the search this pair lay above its separated parts at every Fermi level, so it isn't bound, and would last only while they can't move.", "By the search it can also take the charge -4, -1, 0 and +1, at which it wasn't strained.", "All the methods share a supercell and k-point that needn't have the host's symmetry. Where an unpaired electron has nearly equal orbitals to choose from, that can pick one or turn the dipole.", "In HSE06 the correction for the charge's images gives +3 Å³ of the relaxation volume of the charge -3, which is less sure for that."], "host_crystal": {"space_group": "P2/m", "a_b_c_Å": {"HSE06": [5.751, 3.292, 8.862], "DD-r²SCAN": [5.718, 3.272, 8.774], "r²SCAN": [5.758, 3.296, 8.828]}, "β_in_HSE06_degrees": 103.1, "volume_per_atom_Å3": {"HSE06": 11.67, "DD-r²SCAN": 11.42, "r²SCAN": 11.65}, "bulk_modulus_GPa": {"HSE06": 171, "DD-r²SCAN": 189, "r²SCAN": 176}, "elastic_constants_in_HSE06_GPa": {"C11": 278, "C12": 146, "C13": 133, "C15": 8, "C22": 283, "C23": 132, "C25": -10, "C33": 206, "C35": 2, "C44": 73, "C46": -11, "C55": 71, "C66": 66}, "band_gap_eV": {"HSE06": 3.03, "DD-r²SCAN": 4.2, "r²SCAN": 1.79}, "gap_under_pressure_meV_per_GPa": {"HSE06": 23.1, "DD-r²SCAN": 23.0, "r²SCAN": 19.7}, "dipole_to_add_per_unit_charge_for_the_conduction_band_in_HSE06_eV": [6.1, 8.3, 1.0, 0.0, 0.0, 0.0]}, "states": [{"charge": -3, "net_spin_μB": 1, "structure_in_HSE06": {"point_group_within_0.04_Å": "m", "in_words": "One Li has 4 O at 1.98 to 2.00 Å and 1 O at 2.22 Å, and lies 0.21 Å from a site of Zn, which in the perfect crystal has 5 neighbours at a mean 2.06 Å. A site of In, which in the perfect crystal has 6 neighbours at a mean 2.19 Å, is empty, with 6 O at 2.41 to 2.48 Å from its middle. The host's other largest moves are O by 0.30 Å. The largest moments, in μB, are 0.90 on O.", "nearest_atoms_Å": ["Li -0.95 0.00 1.60", "O -2.02 1.64 1.85", "O 1.04 0.01 1.75", "O -2.03 -1.65 1.86", "O -1.17 -0.01 -0.38", "O -1.09 0.00 3.83", "O 3.11 0.01 -2.69", "O -0.13 1.80 -2.78", "O -0.14 -1.82 -2.79", "O 2.04 -1.84 -0.38", "O 2.04 1.86 -0.36"]}, "Bader_charges_and_volumes_in_HSE06": "Li +0.90 e and 3.0 Å³; the perfect host's Ga +1.99 e and 8.0 Å³; the perfect host's In +1.98 e and 11.6 Å³; the perfect host's O -1.33 e and 13.1 Å³; the perfect host's Zn +1.35 e and 9.8 Å³", "elastic_dipole_eV": {"HSE06": [0.8, 3.9, -3.7, 0.0, 0.8, 0.0], "DD-r²SCAN": [-0.1, 3.1, -3.7, 0.0, 1.2, 0.0], "r²SCAN": [-1.5, 0.9, -6.1, 0.0, 1.7, 0.0]}, "relaxation_volume_Å3": {"HSE06": -0.8, "DD-r²SCAN": -0.9, "r²SCAN": -2.8}, "relaxation_volume_with_the_Fermi_level_at_the_conduction_band_Å3": {"HSE06": -11.9, "DD-r²SCAN": -12.0, "r²SCAN": -12.3}, "slopes_of_the_formation_energy": {"meV_per_%_of_biaxial_strain": {"(0 0 1)": {"HSE06": -95, "DD-r²SCAN": -77, "r²SCAN": -70}}, "meV_per_%_of_strain_under_uniaxial_stress": {"[1 0 0]": {"HSE06": -11, "DD-r²SCAN": -2, "r²SCAN": -4}}}}], "agreement_of_the_methods": "Each of the defect's volumes and slopes has 3 methods. Of the 4 that aren't close to zero, they agree on every sign, and their range is a median 49% of the largest size.", "series_in_HSE06": {"hydrostatic_pressure": {"volume_change_%": [-1.5, 0.0, 1.5], "pressure_GPa": [2.68, 0.0, -2.45], "band_gap_eV": [3.092, 3.032, 2.974], "charge_-3": {"change_in_formation_energy_meV": [-25, 0, 3], "mean_distance_from_Li_to_its_4_nearest_O_Å": [1.967, 1.99, 2.013], "mean_distance_from_an_empty_site_of_In_to_its_neighbours_Å": [2.417, 2.443, 2.467]}}, "biaxial_strain_on_(0 0 1)": {"strain_%": [-2.0, -1.0, 0.0, 1.0, 2.0], "stress_GPa": [-5.47, -2.64, 0.0, 2.47, 4.77], "volume_change_per_unit_strain": 0.71, "band_gap_eV": [3.303, 3.166, 3.032, 2.904, 2.783], "rise_of_the_valence_top_beyond_its_mean_slope_meV": [0, 0, 0, -1, -5], "charge_-3": {"change_in_formation_energy_meV": [59, 60, 0, -105, -240], "mean_distance_from_Li_to_its_4_nearest_O_Å": [1.955, 1.973, 1.99, 2.006, 2.023], "mean_distance_from_an_empty_site_of_In_to_its_neighbours_Å": [2.389, 2.417, 2.443, 2.466, 2.486]}}, "uniaxial_stress_along_[1 0 0]": {"strain_%": [-1.0, 0.0, 1.0], "stress_GPa": [-1.73, 0.0, 1.7], "volume_change_per_unit_strain": 0.24, "band_gap_eV": [3.063, 3.032, 3.002], "charge_-3": {"change_in_formation_energy_meV": [1, 0, -16], "mean_distance_from_Li_to_its_4_nearest_O_Å": [1.982, 1.99, 1.997], "mean_distance_from_an_empty_site_of_In_to_its_neighbours_Å": [2.434, 2.443, 2.452]}}}, "run_times": ["HSE06 relaxation and search for lower states of the perfect supercell, in the DFT code (168 atoms): 39 s on one H100.", "HSE06 relaxation and search for lower states, in the DFT code (167 atoms): 37 s on one H200.", "HSE06 relaxations and searches for lower states under strain of the perfect supercell, in the DFT code, 3 runs (168 atoms): 62 to 110 s each on one H200.", "HSE06 relaxations and searches for lower states under strain, in the DFT code (167 atoms): 258 s on one H200.", "DD-r²SCAN relaxation and search for lower states of the perfect supercell, in the DFT code (168 atoms): 48 s on one H200.", "DD-r²SCAN relaxation and search for lower states, in the DFT code (167 atoms): 78 s on one H200.", "r²SCAN relaxation and search for lower states of the perfect supercell, in the DFT code (168 atoms): 88 s on 16 vCPUs (AMD EPYC).", "r²SCAN relaxation and search for lower states, in the DFT code (167 atoms): 153 s on 16 vCPUs (AMD EPYC)."]}